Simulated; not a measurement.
{"material": "P6₂22 NbGe₂(0001) on P3₁21 Te(10-10)", "family": "metals on semiconductors and insulators", "design": {"substrate": "Te", "film": "NbGe2", "fit": 1}, "method": "One abrupt interface between two stoichiometric slabs in vacuum, at 0 K, with the film strained to the substrate. Indices are on the axes of each space group's standard setting. Each crystal was relaxed beforehand in r²SCAN+rVV10 in VASP. The learned potential PET-MAD ranked its faces and endings, and with D3 chose the arrangement, and but for magnetic metals and some other magnets set the film's thinning and inner displacements and each slab's far face, which DFT holds as they are. r²SCAN+rVV10 in our DFT code (PAW, 480 eV, dipole correction) relaxed up to 6 Å on each side of the interface, and the same atoms of each slab alone, for up to three pairs of endings. The values are those of the pair with the highest work of separation less the cost of its two cuts, which is the potential's less what the bare slabs gain in DFT. Band edges are those of the unstrained bulk crystals in HSE06, plus any spin–orbit shift from r²SCAN in VASP, lined up by the atoms' potentials in each slab's middle, and followed to the interface along any field there.", "check_against_measurements": {"summary": "The barriers were compared with published measurements on 249 pairs, whatever face was measured and with a pair's two barriers related by its measured gap, and were 0.45 eV off for electrons and 0.53 for holes (root mean square), with the largest misses on wide gaps. Their differences between two substrates under one metal beat predicting none, though for electrons only narrowly without the gaps of over 5 eV, but those between two metals on one substrate didn't: they were 0.44 eV off against 0.38, though 70% of those measured at 0.2 eV or more had the right sign. The works were compared with those of 62 pairs, mostly from liquid drops on ceramics or glass and then raised by 28% (the median by which the solid metals' calculated surface energies exceed their liquids' measured surface tensions), and were 0.76 J/m² too high on average, most of all on nitrides, SiC and diamond, and their differences were worse than predicting none (1.04 against 0.54 J/m²). The dipole is unchecked. Where two metals' barriers were calculated to differ by 0.65 eV or more, the measured difference was typically a third of that, so a ranking of metals is the calculation's, and may not hold in real contacts. The 25 electron barriers that were calculated at 0.6 eV or less, with 1.5 eV or more for holes, were 0.5 eV too low on average. About a fifth of the library was added after this comparison: most of its magnets, ordered alloys and semimetals, every crystal of over 24 atoms, and those with Pr, Nd or a noble gas. Eleven electron barriers with those metals, seven of them Cr's, were then 0.77 eV off, or 0.43 without Cr on BN, which was 2.2 eV too low. Three more were stopped unfinished.", "properties": {"electron barrier": {"bar": "missed, with an error in a change of substrate of 0.63 eV, against a bar of 0.40 and 1.31 for predicting no change", "least_change_taken_as_resolved": "0.65 eV"}, "hole barrier": {"bar": "missed, with an error in a change of substrate of 0.80 eV, against a bar of 0.40 and 1.71 for predicting no change", "least_change_taken_as_resolved": "0.8 eV"}}, "failed": {"a barrier's change between two metals on one substrate": "an error of 0.44 eV, against a bar of 0.40 and 0.38 for predicting no change", "work of separation": "an error in a change of 1.04 J/m², against a bar of 0.45 and 0.54 for predicting no change"}}, "known_limit": "Against measurements of liquid metals on crystals with a gap, this method's works of separation did worse than predicting no change. They are those of ideal, clean faces, and can be many times the measured ones, above all on diamond, SiC and nitrides.", "warnings": ["Nothing tests how far the two crystals would react in time, or whether this interface could be grown. Other faces, endings or oxygen contents can give very different values."], "caution": "Some of these results are doubtful; see the notes after them.", "substrate": {"formula": "Te", "space_group": "P3_121", "lattice_lengths_A": [4.467, 4.467, 5.95], "face": "(10-10)", "cells_in_the_ending": 1, "outer_planes_before_relaxing": "Te, Te at 1.0 Å, Te at 2.1 Å", "hse06_gap_eV": 0.41, "r2scan_rvv10_gap_without_spin_orbit_coupling_eV": 0.34, "spin_orbit_coupling_included": true, "bare_ionisation_energy_eV": 4.71, "bare_electron_affinity_eV": 4.3}, "film": {"formula": "NbGe2", "space_group": "P6_222", "lattice_lengths_A": [4.957, 4.957, 6.768], "face": "(0001)", "cells_in_the_ending": 1, "outer_planes_before_relaxing": "NbGe₂, NbGe₂ at 2.3 Å", "on_the_relaxed_bare_face": "each element's outermost atom lies at a depth of 0.0 Å for Ge and 0.3 Å for Nb", "note": "The lattice lengths are the unstrained crystal's, and the bare levels the strained film's.", "bare_work_function_eV": 4.36}, "fit": "5 cells of NbGe₂(0001) on 4 of Te(10-10), with [1-100] along [1-210], in 106.3 Å² and 162 atoms; the film is strained by +4.0% and −4.0% in the plane and +0.2% along its normal", "values": {"electron_barrier_eV": 0.4, "hole_barrier_eV": 0.01, "work_of_separation_J_per_m2": 1.21, "shortest_distance_across_A": 2.6, "interface_dipole_eV": -0.34}, "standard_errors": {}, "definitions": {"electron_barrier_eV": "The substrate's conduction edge less the Fermi level.", "hole_barrier_eV": "The Fermi level less the substrate's valence edge.", "work_of_separation_J_per_m2": "The energy to part the interface into two relaxed slabs, with the film still strained.", "shortest_distance_across_A": "The shortest distance between an atom of the substrate and one of the film.", "interface_dipole_eV": "How far joining raises the film's levels against the substrate's, from where a common vacuum level puts them."}, "search": ["the learned potential PET-MAD, with D3's dispersion, relaxed 32 placings, and has a work of separation of 1.43 J/m² for this one", "Te ends, before relaxing and in one cell of its face, in Te, Te at 1.0 Å, Te at 2.1 Å", "NbGe₂ ends, before relaxing and in one cell of its face, in NbGe₂, NbGe₂ at 2.3 Å", "NbGe₂ is chiral, and the search may have laid it in either hand"], "other_endings": [], "bonding": "shortest distance across 2.60 Å (Ge–Te, the film's atom first); contacts within 1.17 times their covalent radii and 0.7 Å of both atoms' shortest: Ge–Te 6.6 per nm² at 2.60–2.97 Å, Nb–Te 5.6 per nm² at 2.77–2.94 Å", "structure": {"cell_A": [[-8.933, 0.0, 0.0], [-4.467, -11.901, 0.0], [0.0, 0.0, 50.4]], "symbols": "Te Te Te Te Te Te Te Te Te Te Te Te Te Te Te Te Te Te Te Te Te Te Te Te Te Te Te Te Te Te Te Te Te Te Te Te Te Te Te Te Te Te Te Te Te Te Te Te Te Te Te Te Te Te Te Te Te Te Te Te Te Te Te Te Te Te Te Te Te Te Te Te Nb Ge Ge Nb Ge Ge Nb Ge Ge Nb Ge Ge Nb Ge Ge Nb Ge Ge Nb Ge Ge Nb Ge Ge Nb Ge Ge Nb Ge Ge Nb Ge Ge Nb Ge Ge Nb Ge Ge Nb Ge Ge Nb Ge Ge Nb Ge Ge Nb Ge Ge Nb Ge Ge Nb Ge Ge Nb Ge Ge Nb Ge Ge Nb Ge Ge Nb Ge Ge Nb Ge Ge Nb Ge Ge Nb Ge Ge Nb Ge Ge Nb Ge Ge Nb Ge Ge Nb Ge Ge", "substrate_atoms": 72, "positions_from_the_learned_potential_A": [[-6.18, -6.06, 7.54], [-7.86, -4.05, 8.45], [-6.12, -2.07, 9.56], [-8.36, -5.96, 11.46], [-5.65, -3.97, 12.47], [-8.34, -1.98, 13.5], [-6.11, -5.95, 15.31], [-7.88, -3.97, 16.34], [-6.11, -1.98, 17.37], [-8.34, -5.95, 19.18], [-5.65, -3.97, 20.21], [-8.34, -1.98, 21.23], [-6.11, -5.95, 23.05], [-7.88, -3.97, 24.08], [-6.12, -1.96, 25.11], [-8.76, -5.87, 26.87], [-5.37, -5.86, 29.22], [-8.25, -2.79, 28.89], [-10.65, -6.06, 7.54], [-3.4, -4.05, 8.45], [-1.65, -2.07, 9.56], [-3.89, -5.96, 11.46], [-10.12, -3.97, 12.47], [-3.87, -1.98, 13.5], [-10.57, -5.95, 15.31], [-3.42, -3.97, 16.34], [-1.64, -1.98, 17.37], [-3.87, -5.95, 19.18], [-10.12, -3.97, 20.21], [-3.87, -1.98, 21.23], [-10.57, -5.95, 23.05], [-3.42, -3.97, 24.08], [-1.66, -1.94, 25.17], [-4.39, -5.04, 26.66], [-1.81, -4.15, 27.85], [-4.43, -1.65, 29.1], [-1.72, -0.11, 7.54], [-7.86, -10.0, 8.45], [-6.12, -8.02, 9.56], [-3.89, -0.01, 11.46], [-5.65, -9.92, 12.47], [-8.34, -7.93, 13.5], [-1.64, 0.0, 15.31], [-7.88, -9.92, 16.34], [-6.11, -7.93, 17.37], [-3.87, 0.0, 19.18], [-5.65, -9.92, 20.21], [-8.34, -7.93, 21.23], [-1.64, 0.0, 23.05], [-7.88, -9.92, 24.08], [-6.16, -7.87, 25.14], [-8.42, -11.82, 26.84], [-5.76, -11.01, 29.38], [-8.4, -7.92, 28.84], [-6.18, -0.11, 7.54], [-12.33, -10.0, 8.45], [-10.58, -8.02, 9.56], [-8.36, -0.01, 11.46], [-10.12, -9.92, 12.47], [-3.87, -7.93, 13.5], [-6.11, 0.0, 15.31], [-12.35, -9.92, 16.34], [-10.57, -7.93, 17.37], [-8.34, 0.0, 19.18], [-10.12, -9.92, 20.21], [-3.87, -7.93, 21.23], [-6.11, 0.0, 23.05], [-12.35, -9.92, 24.08], [-10.65, -7.94, 25.13], [-8.34, -0.28, 27.6], [-10.23, -9.93, 27.98], [-3.66, -8.3, 29.1], [-6.64, -11.01, 42.66], [-0.62, -1.45, 42.86], [-12.66, -11.05, 42.86], [-8.88, -0.3, 40.44], [-5.89, -9.79, 40.53], [-7.39, -2.72, 40.53], [-8.88, -2.68, 38.29], [-1.44, -0.31, 38.26], [-7.38, -0.28, 38.26], [-6.63, -11.0, 35.99], [-0.73, -1.49, 35.99], [-12.57, -11.0, 35.99], [-8.89, -0.29, 33.72], [-5.95, -9.84, 33.64], [-7.38, -2.69, 33.78], [-8.83, -2.7, 31.62], [-1.6, -0.6, 31.5], [-7.35, -0.3, 31.43], [-6.64, -1.49, 42.66], [-5.08, -3.83, 42.86], [-3.73, -1.52, 42.86], [-4.41, -2.68, 40.44], [-5.89, -0.27, 40.53], [-2.92, -5.1, 40.53], [-4.41, -5.06, 38.29], [-5.9, -2.69, 38.26], [-2.91, -2.66, 38.26], [-6.65, -1.48, 36.02], [-5.19, -3.88, 36.01], [-3.63, -1.48, 36.03], [-4.39, -2.68, 33.77], [-5.97, -0.29, 33.74], [-2.83, -5.06, 33.73], [-4.44, -5.04, 31.7], [-5.96, -2.7, 31.5], [-2.92, -2.84, 31.34], [-6.64, -6.25, 42.66], [-5.08, -8.59, 42.86], [-3.73, -6.28, 42.86], [-4.41, -7.44, 40.44], [-5.89, -5.03, 40.53], [-11.85, -9.86, 40.53], [-4.41, -9.82, 38.29], [-5.9, -7.45, 38.26], [-2.91, -7.42, 38.26], [-6.63, -6.25, 36.02], [-5.19, -8.64, 35.96], [-3.62, -6.24, 36.0], [-4.39, -7.41, 33.7], [-5.96, -5.05, 33.77], [-11.81, -9.81, 33.72], [-4.33, -9.74, 31.53], [-6.0, -7.54, 31.53], [-11.66, -7.31, 31.42], [-2.17, -3.87, 42.66], [-9.55, -6.21, 42.86], [-8.19, -3.9, 42.86], [-8.88, -5.06, 40.44], [-1.43, -2.65, 40.53], [-7.39, -7.48, 40.53], [-8.88, -7.44, 38.29], [-10.37, -5.07, 38.26], [-7.38, -5.04, 38.26], [-2.18, -3.87, 36.02], [-9.66, -6.26, 36.03], [-8.08, -3.85, 36.03], [-8.88, -5.05, 33.82], [-1.47, -2.67, 33.75], [-7.39, -7.45, 33.79], [-8.85, -7.43, 31.6], [-10.31, -5.03, 31.36], [-7.43, -5.08, 31.46], [-11.11, -8.63, 42.66], [-9.55, -10.97, 42.86], [-8.19, -8.67, 42.86], [-8.88, -9.82, 40.44], [-10.36, -7.41, 40.53], [-2.92, -0.33, 40.53], [-4.41, -0.3, 38.29], [-10.37, -9.83, 38.26], [-7.38, -9.8, 38.26], [-11.12, -8.63, 36.01], [-9.68, -11.02, 36.01], [-8.07, -8.63, 36.03], [-8.88, -9.82, 33.8], [-10.34, -7.43, 33.78], [-2.96, -0.31, 33.79], [-4.45, -0.33, 31.63], [-10.42, -9.83, 31.42], [-7.6, -9.85, 31.4]], "relaxed_positions_A": [[-6.18, -6.06, 7.54], [-7.86, -4.05, 8.45], [-6.12, -2.07, 9.56], [-8.36, -5.96, 11.46], [-5.65, -3.97, 12.47], [-8.34, -1.98, 13.5], [-6.11, -5.95, 15.31], [-7.88, -3.97, 16.34], [-6.11, -1.98, 17.37], [-8.34, -5.95, 19.18], [-5.65, -3.97, 20.21], [-8.34, -1.98, 21.23], [-6.11, -5.95, 23.05], [-7.88, -3.97, 24.08], [-6.09, -1.96, 25.1], [-8.77, -5.91, 26.88], [-5.54, -5.72, 29.28], [-8.16, -2.74, 28.92], [-10.65, -6.06, 7.54], [-3.4, -4.05, 8.45], [-1.65, -2.07, 9.56], [-3.89, -5.96, 11.46], [-10.12, -3.97, 12.47], [-3.87, -1.98, 13.5], [-10.57, -5.95, 15.31], [-3.42, -3.97, 16.34], [-1.64, -1.98, 17.37], [-3.87, -5.95, 19.18], [-10.12, -3.97, 20.21], [-3.87, -1.98, 21.23], [-10.57, -5.95, 23.05], [-3.42, -3.97, 24.08], [-1.62, -1.98, 25.13], [-4.31, -5.19, 26.74], [-1.85, -4.27, 27.87], [-4.45, -1.72, 29.13], [-1.72, -0.11, 7.54], [-7.86, -10.0, 8.45], [-6.12, -8.02, 9.56], [-3.89, -0.01, 11.46], [-5.65, -9.92, 12.47], [-8.34, -7.93, 13.5], [-1.64, 0.0, 15.31], [-7.88, -9.92, 16.34], [-6.11, -7.93, 17.37], [-3.87, 0.0, 19.18], [-5.65, -9.92, 20.21], [-8.34, -7.93, 21.23], [-1.64, 0.0, 23.05], [-7.88, -9.92, 24.08], [-6.15, -7.89, 25.12], [-8.39, -11.84, 26.83], [-5.81, -11.02, 29.34], [-8.42, -7.99, 28.84], [-6.18, -0.11, 7.54], [-12.33, -10.0, 8.45], [-10.58, -8.02, 9.56], [-8.36, -0.01, 11.46], [-10.12, -9.92, 12.47], [-3.87, -7.93, 13.5], [-6.11, 0.0, 15.31], [-12.35, -9.92, 16.34], [-10.57, -7.93, 17.37], [-8.34, 0.0, 19.18], [-10.12, -9.92, 20.21], [-3.87, -7.93, 21.23], [-6.11, 0.0, 23.05], [-12.35, -9.92, 24.08], [-10.63, -7.93, 25.13], [-8.36, -0.27, 27.47], [-10.29, -10.03, 27.94], [-3.68, -8.36, 29.14], [-6.65, -10.96, 42.7], [-0.63, -1.4, 42.9], [-12.67, -11.0, 42.9], [-8.89, -0.25, 40.48], [-5.91, -9.74, 40.57], [-7.4, -2.67, 40.58], [-8.89, -2.63, 38.33], [-1.45, -0.27, 38.3], [-7.39, -0.23, 38.3], [-6.64, -10.95, 36.02], [-0.74, -1.44, 36.03], [-12.56, -10.94, 36.03], [-8.88, -0.25, 33.77], [-5.97, -9.77, 33.67], [-7.38, -2.65, 33.78], [-8.82, -2.64, 31.6], [-1.57, -0.51, 31.53], [-7.42, -0.24, 31.44], [-6.65, -1.44, 42.7], [-5.1, -3.78, 42.9], [-3.74, -1.48, 42.9], [-4.42, -2.63, 40.48], [-5.91, -0.22, 40.57], [-2.93, -5.05, 40.58], [-4.42, -5.01, 38.33], [-5.92, -2.65, 38.3], [-2.93, -2.61, 38.3], [-6.66, -1.44, 36.04], [-5.21, -3.84, 36.03], [-3.63, -1.43, 36.06], [-4.39, -2.62, 33.8], [-5.99, -0.22, 33.72], [-2.85, -5.02, 33.75], [-4.45, -4.98, 31.71], [-5.94, -2.63, 31.53], [-2.9, -2.81, 31.4], [-6.65, -6.2, 42.7], [-5.1, -8.54, 42.9], [-3.74, -6.24, 42.9], [-4.42, -7.39, 40.48], [-5.91, -4.98, 40.57], [-11.86, -9.81, 40.58], [-4.42, -9.77, 38.33], [-5.92, -7.41, 38.3], [-2.93, -7.37, 38.3], [-6.66, -6.2, 36.04], [-5.21, -8.58, 35.99], [-3.64, -6.2, 36.01], [-4.42, -7.36, 33.68], [-6.0, -4.99, 33.75], [-11.82, -9.76, 33.73], [-4.38, -9.74, 31.57], [-6.02, -7.49, 31.48], [-11.72, -7.23, 31.37], [-2.19, -3.82, 42.7], [-9.56, -6.16, 42.9], [-8.21, -3.86, 42.9], [-8.89, -5.01, 40.48], [-1.44, -2.6, 40.57], [-7.4, -7.43, 40.58], [-8.89, -7.39, 38.33], [-10.38, -5.03, 38.3], [-7.39, -4.99, 38.3], [-2.19, -3.82, 36.05], [-9.68, -6.21, 36.05], [-8.1, -3.81, 36.05], [-8.89, -5.0, 33.82], [-1.45, -2.62, 33.77], [-7.4, -7.4, 33.75], [-8.9, -7.41, 31.58], [-10.26, -4.98, 31.33], [-7.52, -5.03, 31.36], [-11.12, -8.58, 42.7], [-9.56, -10.92, 42.9], [-8.21, -8.62, 42.9], [-8.89, -9.77, 40.48], [-10.37, -7.36, 40.57], [-2.93, -0.29, 40.58], [-4.42, -0.25, 38.33], [-10.38, -9.79, 38.3], [-7.39, -9.76, 38.3], [-11.12, -8.58, 36.04], [-9.7, -10.98, 36.04], [-8.08, -8.58, 36.05], [-8.87, -9.77, 33.82], [-10.35, -7.38, 33.77], [-2.97, -0.26, 33.8], [-4.44, -0.29, 31.63], [-10.39, -9.81, 31.45], [-7.58, -9.81, 31.4]], "largest_force_eV_per_A": 0.057}, "notes_on_the_results": {"warnings": ["The joined cell has rearranged, moving an atom of Te in Te by 2.2 Å, and another search could end elsewhere.", "The crystals have begun to react or mix, and the values include that. These atoms have lost at least half of their shortest bonds to their own crystal, and are bonded to the other: 1 Te of Te (from Te to Nb)."]}, "run_times": ["structure search with the learned potential PET-MAD and D3 (162 atoms): 324 s on 16 vCPUs (AMD EPYC).", "r²SCAN+rVV10 potentials and edges of a bulk crystal in our DFT code (3 atoms): 4 s on 16 vCPUs (AMD EPYC).", "HSE06 band edges of a bulk crystal in our DFT code (3 atoms): 7 s on 16 vCPUs (AMD EPYC).", "r²SCAN+rVV10 relaxation of a slab in our DFT code, 3 runs (72 to 162 atoms): 102 to 732 s each on 16 vCPUs (AMD EPYC, Intel Xeon).", "r²SCAN+rVV10 single point of a slab in our DFT code (162 atoms): 677 s on 60 vCPUs (Intel Xeon).", "r²SCAN+rVV10 single point of a slab in our DFT code, 2 runs (72 to 90 atoms): 107 to 127 s each on 16 vCPUs (AMD EPYC)."]}